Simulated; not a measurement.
{"film": "amorphous In–Ga oxide (In:Ga = 1:5)", "defect": "a doubly ionised oxygen vacancy", "series": "Oxygen vacancies in whole cells of amorphous In–Ga–Zn oxides, from film to film", "method": "Plane-wave PAW DFT in our DFT code, at the one k-point (¼, ¼, ¼) and at the film's own fixed lattice. r²SCAN found the structures, with the middle of a smooth cutoff at 330 eV in the searches and then at 540 eV. HSE06, DD-PBE0 and HISS are single points at those structures, at 510 eV. DD-PBE0 has 1/ε∞ = 0.298 of exact exchange, by the film's calculated ε∞, and HISS is a double range-separated hybrid. An even number of electrons was relaxed without spin, and then tested for a lower magnetic state in r²SCAN, but not in the hybrids. \"HSE06, relaxed\" has each structure converged again in HSE06. The search alone was at the k-point (½, ½, ½). A site is named by the metals about its O in the perfect film. A vacancy's site is the O's place that is left over when all O are matched to those by the least movement. The vacancy was relaxed at every O, and again with each near O halfway into it. Further starts came from a learned potential, which relaxed nine hard shakes at every O, and annealed the 16 lowest sites for 16 ps at up to 900 K. The neutral vacancy was relaxed at every O and about the lowest ionised forms, with metals drawn together, but had no anneal of its own, which may raise the level. A neutral form counts only if it keeps its electrons, though one that gives them to the conduction band may lie lower. A minimum or a hop wasn't kept if its atoms that move over 0.5 Å (16 or more, for a neutral form) form a chain across the cell, and so join their own images. A glass can relax for good when it's disturbed. So at low or limiting minima the defect was undone and the film relaxed, and any gain of over 0.05 eV was added back there, and at each minimum that is nearer to that film than to the first. That test can miss a gain, so a low site may still owe some of its depth to one. It can also find a gain that a form hadn't taken, which puts that form too high. A vacancy's O was put back in its own place and in other holes, 24 of them for the lowest sites. Hops between those minima were then tried in rounds, the likeliest to carry the flow first, by nudged elastic bands, and each saddle was converged and relaxed down both sides. It gets the lesser of their gains, and lies no lower than either. A converged elastic band also joins its own ends, at its top, and a low one that failed to was run longer, with twice the images. A band can step over a narrow saddle or a gain, or pass through a minimum or a hop that spans the cell, and so may join its ends too low. A minimum's chain across the cell was counted from the first film. But once the search had ended, up to two refused minima of charge +2 were tested further, if they lay over 0.05 eV under the lowest and had no chain as counted from a film that had relaxed for good. Each was kept if it stayed that low after more tests for a gain, and also after allowing for its change against plain vacancies in a cell four times as large. A gain that those tests found was also added back at any kept minimum that is nearer to its film than to every earlier one. The long-range barrier is the top of the lowest way that was found from a site to its own periodic image, over the cell's lowest site, without the zero-point energy. The diffusivity D is that of one defect in equilibrium on the whole periodic network, as the mean of three axes. The search aims at the lowest way in any direction, so D is often that of one channel, which repeats from cell to cell. Rates are from harmonic transition-state theory with quantum modes and no thermal expansion, times Skodje and Truhlar's tunnelling factor for a parabolic barrier. A prefactor is one saddle's rate divided by exp(−barrier/kT), so it includes the zero-point energy, which the barrier leaves out. Every method's rate has r²SCAN's prefactor, in which any other mode within 15 cm⁻¹ of zero counts as 15. The modes are the whole cell's, at the search's settings. A site's share of the time includes its vibrations' free energy, and a rate from the lowest site counts only for that site's share. Only the sites and saddles that matter most were converged at 540 eV, and have their own hybrids and modes. The rest keep the search's energies, moved as those moved on average, though a hybrid can reorder them by a few tenths of an eV. A linear fit of ours, of the hybrids' energies to interatomic distances, then picked any further minima of charge +2 that a hybrid might put under the lowest, and up to three of those were converged too. One was passed over if it lay in another relaxed film, or if its own or a neighbour's undoing showed a gain in r²SCAN, or by that fit one of over half its depth in a hybrid. No value is the fit's. It also picked saddles to converge, where their assumed heights made a hybrid's way across seem too low or too high. A step's free energy is never taken as lower than that of either end. Where unconverged minima more than halved D in that way, the weightiest were converged too. A missed hop would make D too low, and a missed deeper site too high. A real film also has rarer and deeper sites than one cell, and other defects that trap, so fewer defects should move more slowly there. A formation energy has the Fermi level at the same method's conduction edge, with the atoms at rest, counts O from ½O₂ and H from ½H₂, and has Kumagai and Oba's correction for a charge's images, as the mean over the cell's converged structures at that charge. The level is the Fermi level at which the lowest forms that were found at the two charges tie, wherever they lie in the cell. It's counted from that edge, so one in the gap is negative. D is the vacancy's, as the net flow of O that it carries, and not a tracer's. D at the edge is for the Fermi level at the conduction edge, if the ionised vacancy freely becomes the cell's lowest neutral one, which is assumed not to move. That one's hops would raise it, and a lower neutral form would lower it. It leaves out the charge +1, and the change in vibrations between those two. In, Ga and Zn count as bonded to O within 2.65, 2.35 and 2.5 Å, and to H within 2.45, 2.2 and 2.25. A bond to O is broken or made if it passes that by 0.15 Å on both sides.", "film's_making": "The film is modelled by 8 cubic, periodic and stoichiometric cells of 180 atoms, with no surface and no hydrogen of their own. A learned potential cooled each from a melt, at 10 K/ps from 1,900 to 700 K, at no pressure. r²SCAN relaxed the cells to zero pressure, though a cube keeps a shear stress of about 1 GPa, and aged them: it put a vacancy (neutral, and +2) or a proton at each O, or a hydride beside each metal atom, relaxed, undid that and relaxed again, and kept any form that was over 0.04 eV lower with no O–O or metal–metal bond. A wider search can still find lower ones. A sputtered or ALD film isn't made so, and its structure may differ.", "known_errors": "An ionised vacancy's change fills much of so small a cell, so one cell's figures are rough. In six cells of different compositions, r²SCAN's search went on with more starts at every O, about 65% more hops and a longer anneal at 1,000 K. That found a lower way across in three, by 0.10 to 0.32 eV, and moved the barrier by 0.13 eV (root mean square; 9%) and D at 300 °C by 0.9 of a decade. In 12 cells the lowest site and the two weightiest saddles were converged again in a cell eight times as large, in r²SCAN at the lower cutoff and with no new search. The heights of 19 saddles moved by 0.27 eV (root mean square; 19% of the mean barrier), and by up to 0.8, while 5 didn't converge. None of those cells was of lowered density. A minimum that is nearer to several relaxed films than to the first takes the greatest of their gains, which may be too much. At the search's own sites every method takes r²SCAN's gain, which the lowest has in about a third of the cells. Some of a site's depth in a hybrid may be a gain of the film's that r²SCAN lacks. The remaining tests were of single hops in such films. At the full cutoff and with opposite finite differences, 12 hops' r²SCAN prefactors moved by 0.08 of a decade (root mean square; 20%), but the harmonic approximation itself wasn't tested. At the same structures, 31 r²SCAN barriers differed in VASP by 0.05 eV (root mean square; 6%). Against the RPA at the same structures, 36 barriers of defects with H were on average 12% lower in r²SCAN, and 7 to 8% in HSE06 and DD-PBE0, while HISS's scattered by 12%. For 24 of bare vacancies, the root mean square difference was 5% in HSE06 and DD-PBE0, 10% in r²SCAN and 14% in HISS.", "lab_check": "We found no measured barrier or rate that is known to be this defect's, so these values are unchecked. Models of films' anneals and transistors' drift that were built on like calculations have missed their tests against measurements.", "cell": {"name": "cell 5", "atoms": "In12 Ga60 O108", "side_Å": 12.96, "film's_density_g/cm³": 5.5, "defects_per_cm³": "5e+20"}, "search": "862 relaxations and 630 tried hops gave 650 minima and 316 saddles that were kept. Of those, 5 sites and 12 tops were converged at 540 eV and kept, which in r²SCAN at 300 °C have 99% of the defect's time and 79% of the resistance. The main ones are given.", "lowest_sites": [{"site": "O 152 (In2Ga2)", "film's_change": {"furthest_move": "In by 1.21 Å", "move_over_0.5_Å": "2 In, 4 Ga and 6 O", "bonds_broken": "2 In–O and 7 Ga–O", "bonds_made": "1 In–O and 4 Ga–O"}, "over_the_lowest_eV": {"r²SCAN": 0.0, "HSE06": 0.07, "DD-PBE0": 0.11, "HISS": 0.13, "HSE06, relaxed": 0.05}, "share_of_the_defect's_time_in_r²SCAN": {"100 °C": "76%", "400 °C": "50%"}, "notes": ["Here or in a minimum beside it the film itself has relaxed for good, for which 0.07 eV, from the search, was added to every method's energy."]}, {"site": "O 152 (In2Ga2)", "film's_change": {"furthest_move": "In by 1.28 Å", "move_over_0.5_Å": "1 In, 4 O and 4 Ga", "bonds_broken": "2 In–O and 4 Ga–O", "bonds_made": "2 In–O and 6 Ga–O"}, "over_the_lowest_eV": {"r²SCAN": 0.01, "HSE06": 0.0, "DD-PBE0": 0.0, "HISS": 0.0, "HSE06, relaxed": 0.0}, "share_of_the_defect's_time_in_r²SCAN": {"100 °C": "4%", "400 °C": "4%"}}, {"site": "O 152 (In2Ga2)", "film's_change": {"furthest_move": "O by 1.25 Å", "move_over_0.5_Å": "4 O, 2 In and 4 Ga", "bonds_broken": "2 In–O and 6 Ga–O", "bonds_made": "1 In–O and 6 Ga–O"}, "over_the_lowest_eV": {"r²SCAN": 0.09, "HSE06": 0.18, "DD-PBE0": 0.24, "HISS": 0.34, "HSE06, relaxed": 0.16}, "share_of_the_defect's_time_in_r²SCAN": {"100 °C": "20%", "400 °C": "39%"}, "notes": ["Here or in a minimum beside it the film itself has relaxed for good, for which 0.07 eV, from the search, was added to every method's energy."]}], "lowest_way_across_in_r²SCAN": {"steps": 16, "sites": "O 78 (Ga3), O 85 (Ga3), O 149 (InGa3), O 77 (InGa2), O 152 (In2Ga2), O 179 (Ga4), O 165 (Ga3), O 142 (Ga3), O 78 (Ga3)"}, "limiting_steps": [{"step": "O moves into the vacancy", "top": "a saddle", "sites": ["Ga3", "Ga3"], "O_moves_Å": 1.6, "film's_change": {"furthest_move": "O by 1.60 Å", "move_over_0.5_Å": "3 O", "bonds_broken": "1 Ga–O", "bonds_made": "1 Ga–O"}, "moving_O's_metals": "Ga at 1.75 Å (4 O), Ga at 1.80 Å (4 O)", "atoms_within_3.5_Å_of_the_moving_O_xyz": "O 0.00 0.00 0.00; Ga 0.02 1.65 -0.58; Ga 0.92 -1.14 1.05; O -2.08 -0.48 -1.45; O 1.30 -2.57 -0.06; O 2.59 -0.30 -1.30; O -0.03 2.80 0.87; Ga -0.89 -1.51 -2.37; O -0.01 -1.61 2.51; O 2.54 -0.36 1.57; O -1.28 2.23 -1.78; O 1.33 2.18 -1.96; Ga 1.65 0.42 -2.85; O 0.97 -1.47 -2.90; Ga -0.58 2.16 2.56; Ga -3.14 -1.46 -0.29", "imaginary_wavenumber_cm⁻¹": 82, "over_the_lowest_site_eV": {"r²SCAN": 1.34, "HSE06": 1.44, "DD-PBE0": 1.46, "HISS": 1.48, "HSE06, relaxed": 1.46}, "prefactor_from_r²SCAN's_lowest_site_THz": {"100 °C": 6.6, "200 °C": 7.2, "300 °C": 7.6, "400 °C": 7.8}, "share_of_the_network's_resistance_in_r²SCAN": {"100 °C": "25%", "400 °C": "8%"}}, {"step": "the film rearranges about the defect", "top": "a saddle", "sites": ["Ga3"], "O_moves_Å": 0.27, "film's_change": {"furthest_move": "Ga by 0.91 Å", "move_over_0.5_Å": "2 Ga", "bonds_broken": "2 Ga–O", "bonds_made": "2 Ga–O"}, "moving_O's_metals": "Ga at 1.91 Å (4 O), Ga at 1.93 Å (5 O), Ga at 1.96 Å (5 O)", "atoms_within_3.5_Å_of_the_moving_O_xyz": "O 0.00 0.00 0.00; Ga -1.81 0.01 0.60; Ga 0.70 1.79 0.00; Ga 1.25 -0.87 1.24; Ga -0.23 -1.35 -2.15; O 1.82 1.04 1.56; O -2.45 0.02 -1.21; O -0.82 1.23 2.39; O -0.85 2.47 -1.04; O -0.22 0.34 -2.90; O -2.09 -1.77 1.06; O 0.77 -2.68 0.91; O 0.31 -1.21 2.85; O 1.43 -2.01 -1.92; O 2.17 2.05 -1.02; Ga -1.73 1.39 -2.30; O 2.97 -1.09 0.58; O -1.37 -2.68 -1.57; Ga -0.72 -2.66 1.98", "imaginary_wavenumber_cm⁻¹": 103, "over_the_lowest_site_eV": {"r²SCAN": 1.59, "HSE06": 1.81, "DD-PBE0": 1.91, "HISS": 2.12, "HSE06, relaxed": 1.81}, "prefactor_from_r²SCAN's_lowest_site_THz": {"100 °C": 330.0, "200 °C": 280.0, "300 °C": 260.0, "400 °C": 250.0}, "share_of_the_network's_resistance_in_r²SCAN": {"100 °C": "3%", "400 °C": "22%"}}, {"step": "O moves into the vacancy", "top": "a saddle", "sites": ["Ga3", "Ga3"], "O_moves_Å": 1.95, "film's_change": {"furthest_move": "O by 1.95 Å", "move_over_0.5_Å": "3 O and 1 Ga", "bonds_broken": "1 In–O and 5 Ga–O", "bonds_made": "5 Ga–O"}, "moving_O's_metals": "Ga at 1.80 Å (5 O), Ga at 1.80 Å (4 O)", "atoms_within_3.5_Å_of_the_moving_O_xyz": "O 0.00 0.00 0.00; Ga -0.63 -1.67 0.16; Ga -1.48 1.00 -0.24; O -0.60 2.54 0.35; O -2.58 -0.50 0.46; O 0.49 -2.59 -0.98; O 2.03 -0.33 -1.98; Ga 2.78 0.45 -0.52; O -0.07 -2.27 1.79; O -0.24 1.59 -2.41; O 1.96 2.12 -0.34; Ga 1.06 2.44 1.35; O 3.03 -0.62 0.97; Ga 0.66 0.14 -3.18; Ga -0.28 -1.04 3.20; Ga 0.93 2.89 -1.72; O -2.74 1.66 -1.41", "imaginary_wavenumber_cm⁻¹": 58, "over_the_lowest_site_eV": {"r²SCAN": 1.32, "HSE06": 1.37, "DD-PBE0": 1.38, "HISS": 1.4, "HSE06, relaxed": 1.39}, "prefactor_from_r²SCAN's_lowest_site_THz": {"100 °C": 1.4, "200 °C": 1.6, "300 °C": 1.8, "400 °C": 1.8}, "share_of_the_network's_resistance_in_r²SCAN": {"100 °C": "16%", "400 °C": "13%"}}, {"step": "the film rearranges about the defect", "top": "a saddle", "sites": ["Ga3", "Ga3"], "O_moves_Å": 0.46, "film's_change": {"furthest_move": "Ga by 1.00 Å", "move_over_0.5_Å": "1 Ga", "bonds_broken": "1 Ga–O", "bonds_made": "1 Ga–O"}, "moving_O's_metals": "Ga at 1.84 Å (4 O), Ga at 1.94 Å (5 O), Ga at 1.96 Å (5 O)", "atoms_within_3.5_Å_of_the_moving_O_xyz": "O 0.00 0.00 0.00; Ga 1.03 1.05 1.11; Ga 0.30 -1.78 -0.71; Ga -1.45 0.59 -1.18; O -1.37 -1.23 -1.67; O -2.65 0.13 0.38; Ga -1.94 -0.91 1.66; O 0.01 2.60 1.31; O 1.32 0.02 2.60; O 1.67 -1.68 -1.86; O 2.70 1.44 0.49; O 1.41 -2.64 0.81; O -1.16 -2.51 1.52; O -2.10 2.34 -0.78; O 1.72 1.50 -2.46; O -0.92 1.44 -2.93", "imaginary_wavenumber_cm⁻¹": 98, "over_the_lowest_site_eV": {"r²SCAN": 1.4, "HSE06": 1.56, "DD-PBE0": 1.64, "HISS": 1.78, "HSE06, relaxed": 1.57}, "prefactor_from_r²SCAN's_lowest_site_THz": {"100 °C": 23.0, "200 °C": 21.0, "300 °C": 20.0, "400 °C": 19.0}, "share_of_the_network's_resistance_in_r²SCAN": {"100 °C": "7%", "400 °C": "2%"}, "sets_the_barrier_in": ["r²SCAN"]}, {"step": "the film rearranges about the defect", "top": "a saddle", "sites": ["Ga3", "Ga3"], "O_moves_Å": 0.47, "film's_change": {"furthest_move": "Ga by 1.06 Å", "move_over_0.5_Å": "2 Ga", "bonds_broken": "2 Ga–O", "bonds_made": "2 Ga–O"}, "moving_O's_metals": "Ga at 1.84 Å (4 O), Ga at 1.92 Å (5 O), Ga at 1.96 Å (5 O)", "atoms_within_3.5_Å_of_the_moving_O_xyz": "O 0.00 0.00 0.00; Ga 1.05 1.02 1.12; Ga 0.24 -1.79 -0.67; Ga -1.44 0.57 -1.19; O -1.33 -1.25 -1.70; O -2.64 0.08 0.37; Ga -1.92 -0.92 1.68; O 0.04 2.57 1.31; O 1.37 -0.01 2.61; O 1.76 -1.74 -1.69; O 1.31 -2.60 0.82; O 2.73 1.39 0.50; O -1.19 -2.54 1.54; O -2.09 2.31 -0.77; O 1.76 1.39 -2.45; O -0.90 1.41 -2.93; O -1.48 -0.05 3.15", "imaginary_wavenumber_cm⁻¹": 98, "over_the_lowest_site_eV": {"r²SCAN": 1.43, "HSE06": 1.58, "DD-PBE0": 1.65, "HISS": 1.76, "HSE06, relaxed": 1.57}, "prefactor_from_r²SCAN's_lowest_site_THz": {"100 °C": 27.0, "200 °C": 26.0, "300 °C": 25.0, "400 °C": 24.0}, "share_of_the_network's_resistance_in_r²SCAN": {"100 °C": "4%", "400 °C": "2%"}, "sets_the_barrier_in": ["HSE06", "DD-PBE0", "HISS", "HSE06, relaxed"]}], "long-range_barrier_eV": {"r²SCAN": 1.4, "HSE06": 1.58, "DD-PBE0": 1.65, "HISS": 1.76, "HSE06, relaxed": 1.56}, "its_range_across_methods": {"eV": 0.36, "percent_of_their_mean": 23}, "that_barrier_plus_the_lowest_site's_formation_energy_eV": {"r²SCAN": 4.2, "HSE06": 4.53, "DD-PBE0": 5.57, "HISS": 5.54, "HSE06, relaxed": 4.62}, "plainly_relaxed_vacancies_over_the_lowest_site_in_r²SCAN_eV": {"least": 0.67, "median": 1.74}, "level_(+2/0)_between_the_lowest_forms,_from_the_conduction_edge_eV": {"r²SCAN": -0.01, "HSE06": -0.21, "DD-PBE0": -0.67, "HISS": -0.49, "HSE06, relaxed": -0.25}, "diffusivity": {"100 °C": {"log10_of_D_in_cm²/s": {"r²SCAN": -20.0, "HSE06": -21.2, "DD-PBE0": -21.9, "HISS": -23.4, "HSE06, relaxed": -21.3}, "range_in_decades": 3.4, "log10_of_D_at_the_edge": {"r²SCAN": -20.3, "HSE06": -26.3, "DD-PBE0": -39.8, "HISS": -36.4, "HSE06, relaxed": -27.5}}, "200 °C": {"log10_of_D_in_cm²/s": {"r²SCAN": -16.1, "HSE06": -16.9, "DD-PBE0": -17.4, "HISS": -18.5, "HSE06, relaxed": -17.0}, "range_in_decades": 2.5, "log10_of_D_at_the_edge": {"r²SCAN": -16.4, "HSE06": -20.7, "DD-PBE0": -31.4, "HISS": -28.7, "HSE06, relaxed": -21.7}}, "300 °C": {"log10_of_D_in_cm²/s": {"r²SCAN": -13.5, "HSE06": -14.2, "DD-PBE0": -14.5, "HISS": -15.4, "HSE06, relaxed": -14.3}, "range_in_decades": 1.9}, "400 °C": {"log10_of_D_in_cm²/s": {"r²SCAN": -11.7, "HSE06": -12.3, "DD-PBE0": -12.6, "HISS": -13.3, "HSE06, relaxed": -12.4}, "range_in_decades": 1.5, "log10_of_D_at_the_edge": {"r²SCAN": -12.0, "HSE06": -14.6, "DD-PBE0": -22.1, "HISS": -20.2, "HSE06, relaxed": -15.3}}}, "Arrhenius_fit_of_D": {"activation_energy_eV": {"r²SCAN": 1.37, "HSE06": 1.47, "DD-PBE0": 1.55, "HISS": 1.68, "HSE06, relaxed": 1.48}, "log10_of_D0_in_cm²/s": {"r²SCAN": -1.5, "HSE06": -1.2, "DD-PBE0": -0.9, "HISS": -0.7, "HSE06, relaxed": -1.3}}, "notes": ["The defect was undone at 75 minima of charge +2, and gains of up to 0.19 eV were added back at 68 of all 650."], "run_times": ["rough r²SCAN relaxations of a search, in our DFT code, 283 runs (180 atoms): 57 to 1,868 s each on 4 vCPUs (AMD EPYC, Intel Xeon).", "rough r²SCAN searches for saddles, from guesses or nudged elastic bands, with their descents, in our DFT code, 512 runs (179 atoms): 111 to 5,373 s each on 4 vCPUs (AMD EPYC, Intel Xeon).", "rough r²SCAN nudged elastic bands with twice the images, and their saddles and descents, in our DFT code, 4 runs (179 atoms): 509 to 1,782 s each on 8 vCPUs (AMD EPYC, Intel Xeon).", "r²SCAN relaxation and single point, in our DFT code, 5 runs (179 atoms): 178 to 521 s each on 8 vCPUs (AMD EPYC, Intel Xeon).", "single points in HSE06, DD-PBE0, HISS, with the search for lower states, in our DFT code, 17 runs (179 atoms): 38 to 56 s each on one H100.", "HSE06 relaxation and single point, in our DFT code, 5 runs (179 atoms): 23 to 33 s each on one H100.", "the whole cell's rough r²SCAN force constants, by finite differences, in our DFT code, 17 runs (179 atoms): 138 to 186 s each on one H100.", "r²SCAN saddle search and single point, in our DFT code, 12 runs (179 atoms): 194 to 727 s each on 8 vCPUs (AMD EPYC, Intel Xeon).", "HSE06 saddle search and single point, in our DFT code, 12 runs (179 atoms): 27 to 42 s each on one H100.", "the molecule O₂ in each method, in our DFT code (2 atoms): 52 s on one H200."]}